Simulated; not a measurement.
{"material": "R-3c IrF₃(01-12) on R-3m B₆O(01-12)", "family": "junctions of semiconductors and insulators", "design": {"substrate": "B6O", "film": "IrF3", "fit": 1}, "method": "One abrupt interface between two stoichiometric slabs in vacuum, at 0 K, with the film strained to the substrate. Indices are on the axes of each space group's standard setting. Each crystal was relaxed beforehand in r²SCAN+rVV10 in VASP. The learned potential PET-MAD ranked its faces and endings, and with D3 chose the arrangement, and but for magnetic metals and some other magnets set the film's thinning and inner displacements and each slab's far face, which DFT holds as they are. r²SCAN+rVV10 in our DFT code (PAW, 480 eV, dipole correction) relaxed up to 6 Å on each side of the interface, and the same atoms of each slab alone, for up to three pairs of endings. The values are those of the pair with the highest work of separation less the cost of its two cuts, which is the potential's less what the bare slabs gain in DFT. Band edges are those of the unstrained bulk crystals in HSE06, plus any spin–orbit shift from r²SCAN in VASP, lined up by the atoms' potentials in each slab's middle, and followed to the interface along any field there.", "check_against_measurements": {"summary": "The valence offsets were compared with published measurements on 103 pairs, whatever face was measured, and the conduction offsets on 40, many of them derived from measured gaps. They were 0.91 and 0.93 eV off (root mean square). Half of the valence offsets were within 0.38 eV, but 19 missed by over 1 eV, and the worst by 3.9 eV. Sorted afterwards, those with a face that is said to be made neutral by a partly filled plane, or with a warning of a field, did no better than predicting no change, and those with a gap of over 6 eV were about 1.2 eV off. The work and the dipole are unchecked. About a fifth of the library was added after this comparison: most of its magnets, ordered alloys and semimetals, every crystal of over 24 atoms, and those with Pr, Nd or a noble gas.", "properties": {"valence offset": {"bar": "missed, with a mean error in a change of 0.92 eV, against a bar of 0.35 and 1.76 for predicting no change", "least_change_taken_as_resolved": "0.95 eV"}, "conduction offset": {"bar": "missed, with a mean error in a change of 0.70 eV, against a bar of 0.35 and 1.42 for predicting no change", "least_change_taken_as_resolved": "0.95 eV"}}}, "known_limit": "Our DFT code often warns that a k-mesh, which is shifted off Γ, lacks the crystal's symmetry. For 107 bulk crystals with that warning, the HSE06 gaps were within 0.1 eV of VASP's. Its effect on the slabs is untested.", "warnings": ["Nothing tests how far the two crystals would react in time, or whether this interface could be grown. Other faces, endings or oxygen contents can give very different values."], "caution": "Some of these results are doubtful; see the notes after them.", "substrate": {"formula": "B6O", "space_group": "R-3m", "lattice_lengths_A": [5.373, 5.373, 12.259], "face": "(01-12)", "cells_in_the_ending": 1, "outer_planes_before_relaxing": "B₃, O at 0.6 Å, B₂ at 1.0 Å, B₂ at 1.5 Å", "on_the_relaxed_bare_face": "each element's outermost atom lies at a depth of 0.0 Å for B and 0.5 Å for O", "hse06_gap_eV": 2.8, "r2scan_rvv10_gap_without_spin_orbit_coupling_eV": 2.11, "spin_orbit_coupling_included": false, "bare_ionisation_energy_eV": 6.37, "bare_electron_affinity_eV": 3.56}, "film": {"formula": "IrF3", "space_group": "R-3c", "lattice_lengths_A": [4.888, 4.888, 13.604], "face": "(01-12)", "cells_in_the_ending": 1, "outer_planes_before_relaxing": "F, F₂ at 1.2 Å, Ir₂ at 1.8 Å, F₂ at 2.4 Å (the cut goes through a plane of F₂, and leaves it partly filled, with F)", "on_the_relaxed_bare_face": "each element's outermost atom lies at a depth of 0.0 Å for F and 1.7 Å for Ir", "note": "The lattice lengths are the unstrained crystal's, and the bare levels the strained film's.", "hse06_gap_eV": 3.23, "r2scan_rvv10_gap_without_spin_orbit_coupling_eV": 1.74, "spin_orbit_coupling_included": true, "bare_ionisation_energy_eV": 8.26, "bare_electron_affinity_eV": 5.03}, "fit": "1 cell of IrF₃(01-12) on 1 of B₆O(01-12), with [2-1-10] along [01-1-1], in 27.6 Å² and 118 atoms; the film is strained by +5.0% and +0.6% in the plane and −0.6% along its normal", "values": {"valence_offset_eV": -0.52, "conduction_offset_eV": -0.09, "work_of_separation_J_per_m2": 2.91, "shortest_distance_across_A": 1.43, "interface_dipole_eV": 1.38, "alignment": "between types I and II, as the two conduction edges are nearly level"}, "standard_errors": {}, "definitions": {"valence_offset_eV": "The film's valence edge less the substrate's.", "conduction_offset_eV": "The film's conduction edge less the substrate's.", "work_of_separation_J_per_m2": "The energy to part the interface into two relaxed slabs, with the film still strained.", "shortest_distance_across_A": "The shortest distance between an atom of the substrate and one of the film.", "interface_dipole_eV": "How far joining raises the film's levels against the substrate's, from where a common vacuum level puts them."}, "search": ["the learned potential PET-MAD, with D3's dispersion, relaxed 32 placings, and has a work of separation of 3.39 J/m² for this one", "B₆O ends, before relaxing and in one cell of its face, in B₃, O at 0.6 Å, B₂ at 1.0 Å, B₂ at 1.5 Å", "IrF₃ ends, before relaxing and in one cell of its face, in F, F₂ at 1.2 Å, Ir₂ at 1.8 Å, F₂ at 2.4 Å (the cut goes through a plane of F₂, and leaves it partly filled, with F)"], "other_endings": [], "bonding": "shortest distance across 1.43 Å (F–B, the film's atom first); contacts within 1.17 times their covalent radii and 0.7 Å of both atoms' shortest: F–B 7.3 per nm² at 1.43–1.53 Å, Ir–B 3.6 per nm² at 2.21 Å", "structure": {"cell_A": [[5.13, 0.0, 0.0], [0.0, 5.373, 0.0], [0.0, 0.0, 53.76]], "symbols": "B B B O B B B B B B O B B B B B B O B B B B B B O B B B B B B O B B B B B B O B B B B B B O B B B B B B O B B B B B B O B B B B B B O B B B F F F Ir Ir F F F F F F Ir Ir F F F F F F Ir Ir F F F F F F Ir Ir F F F F F F Ir Ir F F F F F F Ir Ir F F F", "substrate_atoms": 70, "positions_from_the_learned_potential_A": [[0.87, 2.69, 7.22], [2.25, 1.88, 7.48], [2.25, 3.5, 7.48], [0.12, 0.0, 7.79], [0.74, 1.2, 8.14], [0.74, 4.17, 8.14], [3.31, 2.69, 8.58], [4.96, 2.69, 8.61], [2.32, 4.12, 9.08], [2.32, 1.25, 9.08], [2.94, 0.0, 9.53], [0.78, 3.56, 9.85], [0.78, 1.81, 9.84], [2.29, 2.69, 10.09], [3.66, 0.0, 10.83], [0.05, 4.48, 11.06], [0.05, 0.9, 11.06], [3.0, 2.69, 11.41], [3.64, 3.96, 11.85], [3.64, 1.41, 11.85], [0.98, 0.0, 12.29], [2.67, 0.0, 12.32], [0.01, 1.41, 12.76], [0.01, 3.96, 12.76], [0.63, 2.69, 13.21], [3.6, 0.89, 13.55], [3.6, 4.48, 13.55], [5.11, 0.0, 13.8], [1.34, 2.69, 14.51], [2.86, 1.8, 14.76], [2.86, 3.58, 14.76], [0.69, 0.0, 15.11], [1.32, 1.27, 15.55], [1.32, 4.1, 15.55], [3.79, 2.69, 15.99], [0.35, 2.69, 16.02], [2.82, 4.1, 16.46], [2.82, 1.27, 16.46], [3.44, 0.0, 16.91], [1.28, 3.58, 17.25], [1.28, 1.8, 17.25], [2.8, 2.69, 17.5], [4.15, 0.0, 18.22], [0.54, 4.48, 18.47], [0.54, 0.89, 18.47], [3.51, 2.69, 18.81], [4.13, 3.96, 19.26], [4.13, 1.41, 19.26], [1.47, 0.0, 19.7], [3.16, 0.0, 19.73], [0.5, 1.41, 20.17], [0.5, 3.96, 20.17], [1.12, 2.68, 20.62], [4.07, 0.88, 20.96], [4.1, 4.47, 20.93], [0.47, 0.01, 21.21], [1.83, 2.69, 21.92], [3.33, 1.8, 22.17], [3.36, 3.55, 22.1], [1.2, 0.03, 22.51], [1.8, 1.3, 23.04], [1.85, 4.12, 22.88], [4.3, 2.69, 23.36], [0.85, 2.73, 23.45], [3.43, 4.15, 23.73], [3.34, 1.22, 23.88], [3.98, 0.0, 24.11], [1.93, 3.64, 24.53], [1.74, 1.94, 24.82], [3.36, 2.7, 24.8], [1.69, 4.65, 46.54], [4.33, 3.96, 45.48], [5.07, 1.27, 45.49], [0.85, 4.94, 44.86], [3.43, 2.26, 44.85], [2.52, 0.54, 44.28], [1.72, 3.22, 44.27], [4.19, 2.51, 43.04], [5.04, 5.2, 43.05], [1.63, 1.78, 41.85], [2.4, 4.47, 41.85], [3.29, 2.75, 41.25], [0.73, 0.07, 41.24], [4.98, 3.73, 40.64], [4.19, 1.05, 40.64], [1.62, 0.29, 39.45], [2.42, 2.98, 39.45], [4.18, 4.92, 38.26], [4.98, 2.23, 38.26], [0.73, 0.51, 37.66], [3.3, 3.2, 37.66], [2.41, 1.48, 37.07], [1.62, 4.17, 37.06], [4.18, 3.42, 35.88], [4.98, 0.73, 35.88], [1.62, 2.67, 34.68], [2.41, 5.35, 34.69], [3.3, 3.63, 34.09], [0.73, 0.95, 34.09], [4.98, 4.6, 33.5], [4.19, 1.92, 33.49], [1.62, 1.17, 32.31], [2.42, 3.85, 32.31], [4.18, 0.42, 31.11], [4.98, 3.1, 31.11], [0.72, 1.39, 30.51], [3.3, 4.08, 30.52], [2.41, 2.36, 29.94], [1.62, 5.04, 29.93], [4.17, 4.32, 28.7], [4.98, 1.65, 28.74], [1.56, 3.46, 27.6], [2.29, 0.89, 27.64], [3.11, 4.57, 27.04], [0.75, 1.79, 26.75], [4.81, 0.14, 26.41], [4.06, 2.84, 26.13], [1.69, 4.66, 25.49]], "relaxed_positions_A": [[0.87, 2.69, 7.22], [2.25, 1.88, 7.48], [2.25, 3.5, 7.48], [0.12, 0.0, 7.79], [0.74, 1.2, 8.14], [0.74, 4.17, 8.14], [3.31, 2.69, 8.58], [4.96, 2.69, 8.61], [2.32, 4.12, 9.08], [2.32, 1.25, 9.08], [2.94, 0.0, 9.53], [0.78, 3.56, 9.85], [0.78, 1.81, 9.84], [2.29, 2.69, 10.09], [3.66, 0.0, 10.83], [0.05, 4.48, 11.06], [0.05, 0.9, 11.06], [3.0, 2.69, 11.41], [3.64, 3.96, 11.85], [3.64, 1.41, 11.85], [0.98, 0.0, 12.29], [2.67, 0.0, 12.32], [0.01, 1.41, 12.76], [0.01, 3.96, 12.76], [0.63, 2.69, 13.21], [3.6, 0.89, 13.55], [3.6, 4.48, 13.55], [5.11, 0.0, 13.8], [1.34, 2.69, 14.51], [2.86, 1.8, 14.76], [2.86, 3.58, 14.76], [0.69, 0.0, 15.11], [1.32, 1.27, 15.55], [1.32, 4.1, 15.55], [3.79, 2.69, 15.99], [0.35, 2.69, 16.02], [2.82, 4.1, 16.46], [2.82, 1.27, 16.46], [3.44, 0.0, 16.91], [1.28, 3.58, 17.25], [1.28, 1.8, 17.25], [2.8, 2.69, 17.5], [4.15, 0.0, 18.22], [0.54, 4.48, 18.47], [0.54, 0.89, 18.47], [3.51, 2.69, 18.81], [4.13, 3.96, 19.26], [4.13, 1.41, 19.26], [1.47, 0.0, 19.7], [3.16, 0.0, 19.73], [0.5, 1.41, 20.17], [0.5, 3.96, 20.17], [1.12, 2.68, 20.63], [4.08, 0.88, 20.97], [4.1, 4.48, 20.94], [0.48, 0.01, 21.21], [1.84, 2.69, 21.93], [3.34, 1.8, 22.18], [3.37, 3.56, 22.13], [1.2, 0.03, 22.52], [1.8, 1.3, 23.04], [1.86, 4.13, 22.9], [4.3, 2.7, 23.38], [0.86, 2.74, 23.47], [3.43, 4.17, 23.76], [3.34, 1.22, 23.9], [3.98, 0.01, 24.2], [1.93, 3.64, 24.55], [1.75, 1.94, 24.82], [3.36, 2.7, 24.83], [1.66, 4.65, 46.56], [4.3, 3.96, 45.49], [5.04, 1.27, 45.5], [0.81, 4.94, 44.87], [3.39, 2.27, 44.86], [2.48, 0.54, 44.29], [1.69, 3.22, 44.29], [4.15, 2.51, 43.06], [5.0, 5.21, 43.06], [1.59, 1.78, 41.86], [2.36, 4.47, 41.86], [3.26, 2.76, 41.26], [0.7, 0.07, 41.26], [4.94, 3.73, 40.65], [4.15, 1.05, 40.65], [1.58, 0.3, 39.46], [2.38, 2.98, 39.47], [4.15, 4.92, 38.27], [4.94, 2.23, 38.27], [0.7, 0.51, 37.68], [3.26, 3.2, 37.68], [2.38, 1.48, 37.08], [1.59, 4.17, 37.08], [4.15, 3.42, 35.89], [4.95, 0.73, 35.89], [1.58, 2.67, 34.7], [2.38, 5.36, 34.7], [3.26, 3.64, 34.11], [0.7, 0.95, 34.11], [4.94, 4.61, 33.51], [4.15, 1.92, 33.5], [1.58, 1.17, 32.32], [2.38, 3.86, 32.32], [4.15, 0.42, 31.12], [4.94, 3.11, 31.13], [0.68, 1.39, 30.53], [3.27, 4.07, 30.54], [2.37, 2.35, 29.97], [1.58, 5.03, 29.96], [4.16, 4.3, 28.74], [4.92, 1.64, 28.77], [1.55, 3.42, 27.63], [2.25, 0.84, 27.69], [3.09, 4.54, 27.09], [0.75, 1.77, 26.78], [4.82, 0.08, 26.53], [4.07, 2.83, 26.18], [1.68, 4.64, 25.55]], "largest_force_eV_per_A": 0.062}, "notes_on_the_results": {"warnings": ["Alone, the slab of IrF₃ has states deep in its gap, as a face that isn't fully reconstructed does. Its bare levels, the dipole and the work may therefore be far from a real surface's, and so may the line-up where the crystals hardly bond."]}, "run_times": ["structure search with the learned potential PET-MAD and D3 (118 atoms): 300 s on 16 vCPUs (Intel Xeon).", "r²SCAN+rVV10 potentials and edges of a bulk crystal in our DFT code, 2 runs (8 to 14 atoms): 4 to 5 s each on 16 vCPUs (AMD EPYC).", "HSE06 band edges of a bulk crystal in our DFT code, 2 runs (8 to 14 atoms): 8 to 9 s each on 16 vCPUs (AMD EPYC, Intel Xeon).", "r²SCAN+rVV10 relaxation of a slab in our DFT code, 3 runs (48 to 118 atoms): 87 to 360 s each on 16 vCPUs (Intel Xeon).", "r²SCAN+rVV10 single point of a slab in our DFT code, 3 runs (48 to 118 atoms): 37 to 243 s each on 16 vCPUs (Intel Xeon)."]}